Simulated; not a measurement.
{"formula": "Cs2SrAs2O7", "space_group": "C2/c", "property": "effective masses", "method": {"name": "r²SCAN without spin–orbit coupling or phonons, as the bare bands' conductivity masses, averaged over each edge's carriers at 300 K", "program": "The DFT code and BoltzTraP2 26.3.1", "known_error": "We have no test on bands as narrow as its holes', whose masses depend strongly on the functional, and whose real carriers often hop as small polarons, while in our tests the electrons' masses of 12 semiconductors were 8% off HSE06's."}, "notes": ["A carrier's mass is the harmonic mean over directions.", "The distance to the next band is the least at one k-point, among the states within 0.1 eV of the edge.", "The remaining notes are on the crystal's structure and ground state.", "The gap in r²SCAN is typically 20 to 30% too narrow, by our tests."], "values": {"electron_mass_mₑ": 0.48, "electron_masses_by_direction_mₑ": {"at 4° from c": 0.46, "at 4° from the normal to the bc plane": 0.49, "along b": 0.5}, "electron_density_of_states_mass_mₑ": 0.47, "effective_density_of_conduction_states_at_300_K_per_cm3": 8.1e+18, "conduction_bottom_at": "Γ", "distance_to_the_next_conduction_band_eV": 0.78, "hole_mass_mₑ": 11, "hole_masses_by_direction_mₑ": {"along b": 7.6, "at 3° from a": 8.4, "at 3° from the normal to the ab plane": 31}, "hole_density_of_states_mass_mₑ": 9.8, "effective_density_of_valence_states_at_300_K_per_cm3": 7.7e+20, "valence_top_at": "Γ", "distance_to_the_next_valence_band_eV": 0.0}, "structure": {"cell": {"a": 10.864, "b": 6.21, "c": 13.988, "beta": 106.67}, "sites": [["Cs", "8f", 0.1481, 0.2186, 0.6696], ["Sr", "4c", 0.25, 0.25, 0], ["As", "8f", 0.0332, 0.2751, 0.3707], ["O", "4e", 0, 0.1539, 0.25], ["O", "8f", 0.1084, 0.4913, 0.8675], ["O", "8f", 0.1122, 0.3057, 0.1125], ["O", "8f", 0.1226, 0.0828, 0.4401]], "relaxed_in": "r²SCAN", "starting_structure": "a guess, made by putting other elements into another crystal's structure, and relaxing or resizing it with learned potentials"}, "ground_state": {"method": "r²SCAN", "program": "dft", "energy_above_hull_meV_per_atom": 0, "magnetic_order": "none"}, "run_times": {"this_property": ["r²SCAN single point with band energies, 5 runs (24 atoms, 24 k-points): from 8 s (bands at 40 k-points) to 55 s (bands at 320 k-points) on 16 vCPUs, summing to 2.9 min.", "r²SCAN single point with band energies (24 atoms, 24 k-points, bands at 5 k-points): 20 s on 4 vCPUs (Intel Xeon).", "BoltzTraP2, band interpolation and Boltzmann transport (24 atoms, 14 bands, 293 irreducible k-points): 16 s on 4 vCPUs (AMD EPYC).", "Together these used 49 vCPU-minutes."]}}